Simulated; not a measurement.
{"formula": "Cu4Zr7S16", "space_group": "R3m", "property": "effective masses", "method": {"name": "r²SCAN without spin–orbit coupling or phonons, as the bare bands' conductivity masses, averaged over each edge's carriers at 300 K", "program": "The DFT code and BoltzTraP2 26.3.1"}, "notes": ["A carrier's mass is the harmonic mean over directions.", "The distance to the next band is the least at one k-point, among the states within 0.1 eV of the edge.", "Spin–orbit coupling splits a degenerate valence top, and can make the holes' density-of-states mass lighter.", "The remaining notes are on the crystal's structure and ground state.", "r²SCAN puts Cu's and Ag's filled d levels too high, so such a compound's gap is typically 0.6 to 1.1 eV too narrow, and can close."], "caution": "Some of these results are doubtful; see the notes after them.", "values": {"electron_mass_mₑ": 0.41, "electron_masses_by_direction_mₑ": {"in the ab plane": 0.45, "along c": 0.34}, "electron_density_of_states_mass_mₑ": 0.37, "effective_density_of_conduction_states_at_300_K_per_cm3": 5.7e+18, "conduction_bottom_at": "Γ", "distance_to_the_next_conduction_band_eV": 0.25, "hole_mass_mₑ": 1.0, "hole_masses_by_direction_mₑ": {"in the ab plane": 1.1, "along c": 0.97}, "hole_density_of_states_mass_mₑ": 2.8, "effective_density_of_valence_states_at_300_K_per_cm3": 1.1e+20, "valence_top_at": "Γ", "distance_to_the_next_valence_band_eV": 0.0}, "structure": {"cell": {"a": 7.424, "c": 35.788}, "sites": [["Cu", "3a", 0, 0, 0], ["Cu", "3a", 0, 0, 0.119], ["Cu", "3a", 0, 0, 0.2866], ["Cu", "3a", 0, 0, 0.6202], ["Zr", "3a", 0, 0, 0.8099], ["Zr", "9b", 0.1616, 0.8384, 0.3891], ["Zr", "9b", 0.1676, 0.8324, 0.8931], ["S", "3a", 0, 0, 0.1845], ["S", "3a", 0, 0, 0.4304], ["S", "3a", 0, 0, 0.6838], ["S", "3a", 0, 0, 0.9341], ["S", "9b", 0.1612, 0.8388, 0.7658], ["S", "9b", 0.1678, 0.8322, 0.2642], ["S", "9b", 0.1694, 0.8306, 0.0176], ["S", "9b", 0.1743, 0.8257, 0.5178]], "relaxed_in": "r²SCAN", "starting_structure": "a guess, made by putting other elements into another crystal's structure, and relaxing or resizing it with learned potentials"}, "ground_state": {"method": "r²SCAN", "program": "dft", "energy_above_hull_meV_per_atom": 0, "magnetic_order": "none"}, "notes_on_the_results": {"notes": ["Two bands meet at the valence top, to within 5 meV.", "The gap of these bands, 0.46 eV, is well under HSE06's with spin–orbit coupling, 1.07, so their edges may be other states than the real ones, or have other shapes."], "on_the_method": {"known_error": "These bands' gap is far from HSE06's, which our tests don't cover, and a light band's mass can then be off by a factor of two or more."}}, "run_times": {"this_property": ["r²SCAN single point with band energies, 6 runs (27 atoms, 49 k-points): from 21 s (bands at 16 k-points) to 3.1 min (bands at 320 k-points) on 16 vCPUs (AMD EPYC), summing to 11 min.", "BoltzTraP2, band interpolation and Boltzmann transport (27 atoms, 10 bands, 568 irreducible k-points): 10 s on 4 vCPUs (AMD EPYC).", "Together these used 2.9 vCPU-hours."]}}